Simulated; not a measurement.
{"formula": "Mn4Co8Ga3Al", "space_group": "R-3m", "property": "magnetocrystalline anisotropy and orbital moments", "method": {"name": "r²SCAN with spin–orbit coupling, in the projected form, by second variation, summed by tetrahedra", "program": "dft", "known_error": "On 20 ferromagnetic metals in our tests, given their measured structures and orders, it had the measured easy direction for 16 and the anisotropy constant within a factor of two for 10, but another order can reverse its sign. r²SCAN has no unique form for spins that can tilt. On 60 random magnets with small cells, in the DFT code but with smearing, older PAW data and coarser k-meshes, the spin–orbit part in its multicollinear form, which we trust less, differed from the projected form's by a median of 21%, and had the other sign for 6. In the projected form, second variation came within 10% of self-consistent runs for 56 of the 58 of those that had both."}, "notes": ["The anisotropy is for 0 K, and includes the dipolar energy. We haven't tested the orbital moments against measurements.", "The remaining notes are on the crystal's structure and ground state.", "r²SCAN can give a metal moments that are too large, or that the real one lacks, and can choose the wrong order."], "values": {"anisotropy_constant_MJ_per_m3": -0.58, "anisotropy_energy_meV_per_magnetic_atom": -0.056, "easy_plane_at_right_angles_to": "c", "direction_is_clear_of_the_k_point_error": true, "orbital_moments_μB": {"spins along c": {"Mn1": 0.015, "Mn2": 0.016, "Co1": 0.038, "Co2": 0.028, "Co3": 0.025, "Co4": 0.037}, "spins along a": {"Mn1": 0.015, "Mn2": 0.016, "Co1": 0.043, "Co2": 0.03, "Co3": 0.029, "Co4": 0.041}}}, "structure": {"cell": {"a": 4.036, "c": 39.598}, "sites": [["Mn", "6c", 0, 0, 0.1265], ["Mn", "6c", 0, 0, 0.3737], ["Co", "6c", 0, 0, 0.0637], ["Co", "6c", 0, 0, 0.1878], ["Co", "6c", 0, 0, 0.3121], ["Co", "6c", 0, 0, 0.4366], ["Ga", "3a", 0, 0, 0], ["Ga", "6c", 0, 0, 0.2499], ["Al", "3b", 0, 0, 0.5]], "relaxed_in": "r²SCAN", "starting_structure": "a guess, made by putting other elements into another crystal's structure, and relaxing or resizing it with learned potentials"}, "ground_state": {"method": "r²SCAN", "program": "dft", "energy_above_hull_meV_per_atom": 0, "magnetic_order": "ferrimagnetic"}, "notes_on_the_results": {"notes": ["In the calculated order, spins are parallel out to 2.45 Å, and opposed in all of the Co1–Mn1 pairs at 2.49 Å and in all of the Co4–Mn2 pairs at 2.49 Å. An element's sites are numbered as they come in the structure. The real crystal's pattern can be another.", "Spin–orbit coupling is added to the collinear state by second variation. In r²SCAN the spin moments within atomic spheres are Mn1 3.13, Mn2 −3.15, Co1 −1.12, Co2 1.16, Co3 −1.10, Co4 1.12, Ga1 0.08, Al −0.10 μB. The magnetic atoms are taken to be those of Mn1, Mn2, Co1, Co2, Co3 and Co4.", "The spins lie in the plane at right angles to c. Along c they cost 0.056 meV per magnetic atom more, so K = −0.58 MJ/m³, to within about 0.01 from the k-points and how they are summed.", "In meV per magnetic atom, the energy along a less that along c is made of +0.012 from spin–orbit coupling in second variation with smearing, +0.000 from removing the smearing and −0.068 from the dipolar fields between the atoms (without a sample's shape). Half the change in each element's spin–orbit energy is Mn +0.001, Co +0.010, Ga +0.000, Al +0.000. That splits what two elements cause together equally between them, and would add up to the first part if second order were exact.", "Orbital moments are means over a site's atoms, projected on orthogonalised (Löwdin) atomic orbitals, in second variation, and positive where parallel to the atom's spin.", "The dipolar part is summed over the spin density of the run without spin–orbit coupling. It leaves out each atom's field on itself, taking an atom to be all the points that lie nearest to it.", "In its projected form, r²SCAN sees the spin density only along the direction that is being tested, so a tilt of the spins away from that direction has no exchange field.", "The finest k-mesh has 2,048 points. The directions' energies are summed on it by tetrahedra, which have no smearing but converge more slowly with the k-mesh. The density, the spin and orbital moments and the elements' shares have a Gaussian smearing of 0.1 eV. The PAW data and the cutoff, of 561 eV, are the defaults of the DFT code.", "The remaining notes are on the crystal's structure and ground state.", "Against the structure on which the magnetic orders were first compared, the lowest one's relaxation shifts atoms by up to 0.05 Å."]}, "run_times": {"this_property": ["r²SCAN single point (16 atoms, 256 k-points, spin-polarised): 42 s on 4 vCPUs (Intel Xeon).", "NumPy and SciPy, dipolar sum over the spin density: 13 s on 4 vCPUs (Intel Xeon).", "r²SCAN single point with force-theorem magnetic anisotropy, continued from the converged state, 2 runs (16 atoms, 256 k-points, spin-polarised): 1.9 min and 7.6 min (2,048-point k-mesh for the non-self-consistent bands) on 4 vCPUs (Intel Xeon).", "Together these used 42 vCPU-minutes."]}}